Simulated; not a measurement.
{"material": "Pa-3 MgTe₂(100) on Fm-3m CdO(100)", "family": "junctions of semiconductors and insulators", "design": {"substrate": "CdO", "film": "MgTe2", "fit": 1}, "method": "One abrupt interface between two stoichiometric slabs in vacuum, at 0 K, with the film strained to the substrate. Indices are on the axes of each space group's standard setting. Each crystal was relaxed beforehand in r²SCAN+rVV10 in VASP. The learned potential PET-MAD ranked its faces and endings, and with D3 chose the arrangement, and but for magnetic metals and some other magnets set the film's thinning and inner displacements and each slab's far face, which DFT holds as they are. r²SCAN+rVV10 in our DFT code (PAW, 480 eV, dipole correction) relaxed up to 6 Å on each side of the interface, and the same atoms of each slab alone, for up to three pairs of endings. The values are those of the pair with the highest work of separation less the cost of its two cuts, which is the potential's less what the bare slabs gain in DFT. Band edges are those of the unstrained bulk crystals in HSE06, plus any spin–orbit shift from r²SCAN in VASP, lined up by the atoms' potentials in each slab's middle, and followed to the interface along any field there.", "check_against_measurements": {"summary": "The valence offsets were compared with published measurements on 103 pairs, whatever face was measured, and the conduction offsets on 40, many of them derived from measured gaps. They were 0.91 and 0.93 eV off (root mean square). Half of the valence offsets were within 0.38 eV, but 19 missed by over 1 eV, and the worst by 3.9 eV. Sorted afterwards, those with a face that is said to be made neutral by a partly filled plane, or with a warning of a field, did no better than predicting no change, and those with a gap of over 6 eV were about 1.2 eV off. The work and the dipole are unchecked. About a fifth of the library was added after this comparison: most of its magnets, ordered alloys and semimetals, every crystal of over 24 atoms, and those with Pr, Nd or a noble gas.", "properties": {"valence offset": {"bar": "missed, with a mean error in a change of 0.92 eV, against a bar of 0.35 and 1.76 for predicting no change", "least_change_taken_as_resolved": "0.95 eV"}, "conduction offset": {"bar": "missed, with a mean error in a change of 0.70 eV, against a bar of 0.35 and 1.42 for predicting no change", "least_change_taken_as_resolved": "0.95 eV"}}}, "known_limit": "Our DFT code often warns that a k-mesh, which is shifted off Γ, lacks the crystal's symmetry. For 107 bulk crystals with that warning, the HSE06 gaps were within 0.1 eV of VASP's. Its effect on the slabs is untested.", "warnings": ["Nothing tests how far the two crystals would react in time, or whether this interface could be grown. Other faces, endings or oxygen contents can give very different values."], "caution": "Some of these results are doubtful; see the notes after them.", "substrate": {"formula": "CdO", "space_group": "Fm-3m", "lattice_lengths_A": [4.706, 4.706, 4.706], "face": "(100)", "cells_in_the_ending": 1, "outer_planes_before_relaxing": "CdO, CdO at 2.4 Å", "on_the_relaxed_bare_face": "each element's outermost atom lies at a depth of 0.0 Å for O and 0.0 Å for Cd", "hse06_gap_eV": 0.88, "r2scan_rvv10_gap_without_spin_orbit_coupling_eV": 0.06, "spin_orbit_coupling_included": true, "bare_ionisation_energy_eV": 5.72, "bare_electron_affinity_eV": 4.84}, "film": {"formula": "MgTe2", "space_group": "Pa-3", "lattice_lengths_A": [7.043, 7.043, 7.043], "face": "(100)", "cells_in_the_ending": 1, "outer_planes_before_relaxing": "Te₂, Mg₂ at 0.8 Å, Te₂ at 1.6 Å", "on_the_relaxed_bare_face": "each element's outermost atom lies at a depth of 0.0 Å for Te and 1.1 Å for Mg", "note": "The lattice lengths are the unstrained crystal's, and the bare levels the strained film's.", "hse06_gap_eV": 1.74, "r2scan_rvv10_gap_without_spin_orbit_coupling_eV": 1.33, "spin_orbit_coupling_included": true, "bare_ionisation_energy_eV": 5.53, "bare_electron_affinity_eV": 3.79}, "fit": "2 cells of MgTe₂(100) on 9 of CdO(100), with [01-1] along [011], in 99.6 Å² and 264 atoms; the film is strained by +0.2% and +0.2% in the plane and +0.0% along its normal", "values": {"valence_offset_eV": 1.22, "conduction_offset_eV": 2.08, "work_of_separation_J_per_m2": 0.63, "shortest_distance_across_A": 1.97, "interface_dipole_eV": 1.03, "alignment": "a broken gap (type III), with the lower conduction edge in CdO and the higher valence edge in MgTe₂"}, "standard_errors": {"valence_offset_eV": 0.2, "conduction_offset_eV": 0.2, "interface_dipole_eV": 0.2}, "definitions": {"valence_offset_eV": "The film's valence edge less the substrate's.", "conduction_offset_eV": "The film's conduction edge less the substrate's.", "work_of_separation_J_per_m2": "The energy to part the interface into two relaxed slabs, with the film still strained.", "shortest_distance_across_A": "The shortest distance between an atom of the substrate and one of the film.", "interface_dipole_eV": "How far joining raises the film's levels against the substrate's, from where a common vacuum level puts them.", "standard_errors": "Rough allowances for tied endings, a field in a slab, charge in r²SCAN's bands or a semimetal's gap on the k-mesh. They aren't statistical, and leave out the method's own error."}, "search": ["the learned potential PET-MAD, with D3's dispersion, relaxed 32 placings, and has a work of separation of 0.63 J/m² for this one", "CdO ends, before relaxing and in one cell of its face, in CdO, CdO at 2.4 Å", "MgTe₂ ends, before relaxing and in one cell of its face, in Te₂, Mg₂ at 0.8 Å, Te₂ at 1.6 Å"], "other_endings": [], "bonding": "shortest distance across 1.97 Å (Mg–O, the film's atom first); contacts within 1.17 times their covalent radii and 0.7 Å of both atoms' shortest: Mg–O 2.0 per nm² at 1.97 Å, Te–Cd 5.0 per nm² at 2.90–3.09 Å", "structure": {"cell_A": [[9.982, 0.0, 0.0], [0.0, 9.982, 0.0], [0.0, 0.0, 60.48]], "symbols": "Cd O Cd O Cd O Cd O Cd O Cd O Cd O Cd O Cd O Cd O Cd O Cd O Cd O Cd O Cd O Cd O Cd O Cd O Cd O Cd O Cd O Cd O Cd O Cd O Cd O Cd O Cd O Cd O Cd O Cd O Cd O Cd O Cd O Cd O Cd O Cd O Cd O Cd O Cd O Cd O Cd O Cd O Cd O Cd O Cd O Cd O Cd O Cd O Cd O Cd O Cd O Cd O Cd O Cd O Cd O Cd O Cd O Cd O Cd O Cd O Cd O Cd O Cd O Cd O Cd O Cd O Cd O Cd O Cd O Cd O Cd O Cd O Cd O Cd O Cd O Cd O Cd O Cd O Cd O Cd O Cd O Cd O Cd O Cd O Cd O Cd O Cd O Cd O Cd O Cd O Te Te Mg Mg Te Te Te Te Mg Mg Te Te Te Te Mg Mg Te Te Te Te Mg Mg Te Te Te Te Mg Mg Te Te Te Te Mg Mg Te Te Te Te Mg Mg Te Te Te Te Mg Mg Te Te Te Te Mg Mg Te Te Te Te Mg Mg Te Te Te Te Mg Mg Te Te Te Te Mg Mg Te Te Te Te Mg Mg Te Te Te Te Mg Mg Te Te", "substrate_atoms": 180, "positions_from_the_learned_potential_A": [[1.66, 1.66, 7.02], [9.98, 9.98, 7.02], [9.98, 9.98, 9.35], [1.66, 1.66, 9.36], [1.66, 1.66, 11.69], [0.0, 0.0, 11.69], [0.0, 0.0, 14.04], [1.66, 1.66, 14.04], [1.66, 1.66, 16.39], [0.0, 0.0, 16.39], [0.0, 0.0, 18.75], [1.66, 1.66, 18.75], [1.66, 1.66, 21.1], [0.0, 0.0, 21.1], [0.0, 0.0, 23.45], [1.66, 1.66, 23.45], [1.66, 1.68, 25.8], [0.05, 9.95, 25.85], [9.96, 0.09, 28.17], [1.64, 1.75, 28.14], [1.66, 4.99, 7.02], [9.98, 3.33, 7.02], [9.98, 3.33, 9.35], [1.66, 4.99, 9.36], [1.66, 4.99, 11.69], [0.0, 3.33, 11.69], [0.0, 3.33, 14.04], [1.66, 4.99, 14.04], [1.66, 4.99, 16.39], [0.0, 3.33, 16.39], [0.0, 3.33, 18.75], [1.66, 4.99, 18.75], [1.66, 4.99, 21.1], [0.0, 3.33, 21.1], [0.0, 3.33, 23.45], [1.66, 4.99, 23.45], [1.68, 5.01, 25.77], [0.02, 3.34, 25.75], [9.98, 3.39, 28.09], [1.65, 5.09, 28.04], [1.66, 8.32, 7.02], [9.98, 6.65, 7.02], [9.98, 6.65, 9.35], [1.66, 8.32, 9.36], [1.66, 8.32, 11.69], [0.0, 6.65, 11.69], [0.0, 6.65, 14.04], [1.66, 8.32, 14.04], [1.66, 8.32, 16.39], [0.0, 6.65, 16.39], [0.0, 6.65, 18.75], [1.66, 8.32, 18.75], [1.66, 8.32, 21.1], [0.0, 6.65, 21.1], [0.0, 6.65, 23.45], [1.66, 8.32, 23.45], [1.66, 8.32, 25.77], [0.03, 6.71, 25.8], [9.93, 6.62, 28.1], [1.59, 8.4, 28.79], [4.99, 1.66, 7.02], [3.33, 9.98, 7.02], [3.32, 9.98, 9.35], [4.99, 1.66, 9.36], [4.99, 1.66, 11.69], [3.33, 0.0, 11.69], [3.33, 0.0, 14.04], [4.99, 1.66, 14.04], [4.99, 1.66, 16.39], [3.33, 0.0, 16.39], [3.33, 0.0, 18.75], [4.99, 1.66, 18.75], [4.99, 1.66, 21.1], [3.33, 0.0, 21.1], [3.33, 0.0, 23.45], [4.99, 1.66, 23.45], [4.99, 1.65, 25.79], [3.33, 9.91, 25.98], [3.24, 0.05, 28.25], [5.1, 1.66, 28.11], [4.99, 4.99, 7.02], [3.33, 3.33, 7.02], [3.32, 3.33, 9.35], [4.99, 4.99, 9.36], [4.99, 4.99, 11.69], [3.33, 3.33, 11.69], [3.33, 3.33, 14.04], [4.99, 4.99, 14.04], [4.99, 4.99, 16.39], [3.33, 3.33, 16.39], [3.33, 3.33, 18.75], [4.99, 4.99, 18.75], [4.99, 4.99, 21.1], [3.33, 3.33, 21.1], [3.33, 3.33, 23.45], [4.99, 4.99, 23.45], [4.99, 4.99, 25.77], [3.33, 3.31, 25.79], [3.33, 3.34, 28.11], [5.01, 4.95, 28.05], [4.99, 8.32, 7.02], [3.33, 6.65, 7.02], [3.32, 6.65, 9.35], [4.99, 8.32, 9.36], [4.99, 8.32, 11.69], [3.33, 6.65, 11.69], [3.33, 6.65, 14.04], [4.99, 8.32, 14.04], [4.99, 8.32, 16.39], [3.33, 6.65, 16.39], [3.33, 6.65, 18.75], [4.99, 8.32, 18.75], [4.99, 8.32, 21.1], [3.33, 6.65, 21.1], [3.33, 6.65, 23.45], [4.99, 8.32, 23.45], [4.99, 8.31, 25.78], [3.33, 6.75, 25.89], [3.35, 6.59, 28.23], [5.07, 8.1, 28.72], [8.32, 1.66, 7.02], [6.65, 9.98, 7.02], [6.65, 9.98, 9.35], [8.31, 1.66, 9.36], [8.32, 1.66, 11.69], [6.65, 0.0, 11.69], [6.65, 0.0, 14.04], [8.32, 1.66, 14.04], [8.32, 1.66, 16.39], [6.65, 0.0, 16.39], [6.65, 0.0, 18.75], [8.32, 1.66, 18.75], [8.32, 1.66, 21.1], [6.65, 0.0, 21.1], [6.65, 0.0, 23.45], [8.32, 1.66, 23.45], [8.33, 1.67, 25.75], [6.62, 9.93, 25.84], [6.72, 0.04, 28.13], [8.36, 1.73, 28.02], [8.32, 4.99, 7.02], [6.65, 3.33, 7.02], [6.65, 3.33, 9.35], [8.31, 4.99, 9.36], [8.32, 4.99, 11.69], [6.65, 3.33, 11.69], [6.65, 3.33, 14.04], [8.32, 4.99, 14.04], [8.32, 4.99, 16.39], [6.65, 3.33, 16.39], [6.65, 3.33, 18.75], [8.32, 4.99, 18.75], [8.32, 4.99, 21.1], [6.65, 3.33, 21.1], [6.65, 3.33, 23.45], [8.32, 4.99, 23.45], [8.31, 4.98, 25.73], [6.64, 3.3, 25.73], [6.67, 3.32, 28.05], [8.26, 4.93, 27.97], [8.32, 8.32, 7.02], [6.65, 6.65, 7.02], [6.65, 6.65, 9.35], [8.31, 8.32, 9.36], [8.32, 8.32, 11.69], [6.65, 6.65, 11.69], [6.65, 6.65, 14.04], [8.32, 8.32, 14.04], [8.32, 8.32, 16.39], [6.65, 6.65, 16.39], [6.65, 6.65, 18.75], [8.32, 8.32, 18.75], [8.32, 8.32, 21.1], [6.65, 6.65, 21.1], [6.65, 6.65, 23.45], [8.32, 8.32, 23.45], [8.32, 8.31, 25.78], [6.61, 6.69, 25.78], [6.68, 6.56, 28.11], [8.3, 8.23, 28.1], [1.9, 0.79, 53.46], [8.07, 1.97, 53.46], [0.73, 8.32, 52.4], [0.53, 3.13, 52.4], [9.22, 5.76, 51.94], [3.09, 4.63, 51.95], [0.67, 2.04, 49.8], [6.81, 3.2, 49.81], [3.14, 5.66, 49.12], [8.19, 5.71, 49.12], [0.66, 4.34, 48.29], [4.51, 3.21, 48.29], [2.01, 0.72, 46.35], [8.14, 1.85, 46.36], [0.65, 8.21, 45.57], [0.65, 3.22, 45.56], [9.27, 5.71, 44.76], [3.14, 4.58, 44.76], [0.66, 2.08, 42.84], [6.77, 3.21, 42.84], [3.15, 5.71, 42.04], [8.14, 5.7, 42.03], [0.66, 4.34, 41.24], [4.51, 3.21, 41.24], [2.01, 0.72, 39.31], [8.14, 1.85, 39.31], [0.65, 8.21, 38.52], [0.65, 3.22, 38.52], [9.27, 5.71, 37.72], [3.14, 4.58, 37.72], [0.66, 2.08, 35.79], [6.77, 3.21, 35.79], [3.16, 5.78, 34.99], [8.09, 5.8, 34.95], [0.61, 4.4, 34.29], [4.47, 3.24, 34.29], [1.97, 0.46, 32.33], [8.16, 1.77, 32.24], [1.11, 8.21, 30.68], [0.72, 3.04, 31.86], [9.66, 5.58, 30.92], [3.23, 4.2, 30.98], [6.89, 5.78, 53.46], [3.08, 6.96, 53.46], [5.72, 3.33, 52.4], [5.52, 8.12, 52.4], [4.23, 0.77, 51.94], [8.08, 9.62, 51.95], [5.66, 7.03, 49.8], [1.82, 8.19, 49.81], [8.13, 0.67, 49.12], [3.2, 0.72, 49.12], [5.65, 9.33, 48.29], [9.5, 8.2, 48.29], [7.0, 5.71, 46.35], [3.15, 6.84, 46.36], [5.64, 3.22, 45.57], [5.64, 8.21, 45.56], [4.28, 0.72, 44.76], [8.13, 9.57, 44.76], [5.65, 7.07, 42.84], [1.78, 8.2, 42.84], [8.14, 0.72, 42.04], [3.15, 0.71, 42.03], [5.65, 9.33, 41.24], [9.5, 8.2, 41.24], [7.0, 5.71, 39.31], [3.15, 6.84, 39.31], [5.64, 3.22, 38.52], [5.64, 8.21, 38.52], [4.28, 0.72, 37.72], [8.13, 9.57, 37.72], [5.65, 7.07, 35.79], [1.78, 8.2, 35.79], [8.1, 0.65, 34.98], [3.19, 0.65, 35.01], [5.63, 9.27, 34.1], [9.55, 8.23, 34.13], [7.05, 5.83, 31.86], [3.32, 6.79, 32.05], [5.77, 3.26, 31.81], [5.46, 8.2, 30.64], [4.25, 0.88, 30.81], [8.23, 9.46, 30.66]], "relaxed_positions_A": [[1.66, 1.66, 7.02], [9.98, 9.98, 7.02], [9.98, 9.98, 9.35], [1.66, 1.66, 9.36], [1.66, 1.66, 11.69], [0.0, 0.0, 11.69], [0.0, 0.0, 14.04], [1.66, 1.66, 14.04], [1.66, 1.66, 16.39], [0.0, 0.0, 16.39], [0.0, 0.0, 18.75], [1.66, 1.66, 18.75], [1.66, 1.66, 21.1], [0.0, 0.0, 21.1], [0.0, 0.0, 23.45], [1.66, 1.66, 23.45], [1.66, 1.67, 25.81], [0.05, 9.95, 25.84], [9.95, 0.09, 28.18], [1.63, 1.75, 28.12], [1.66, 4.99, 7.02], [9.98, 3.33, 7.02], [9.98, 3.33, 9.35], [1.66, 4.99, 9.36], [1.66, 4.99, 11.69], [0.0, 3.33, 11.69], [0.0, 3.33, 14.04], [1.66, 4.99, 14.04], [1.66, 4.99, 16.39], [0.0, 3.33, 16.39], [0.0, 3.33, 18.75], [1.66, 4.99, 18.75], [1.66, 4.99, 21.1], [0.0, 3.33, 21.1], [0.0, 3.33, 23.45], [1.66, 4.99, 23.45], [1.68, 5.0, 25.77], [0.02, 3.34, 25.74], [9.98, 3.4, 28.1], [1.66, 5.09, 28.01], [1.66, 8.32, 7.02], [9.98, 6.65, 7.02], [9.98, 6.65, 9.35], [1.66, 8.32, 9.36], [1.66, 8.32, 11.69], [0.0, 6.65, 11.69], [0.0, 6.65, 14.04], [1.66, 8.32, 14.04], [1.66, 8.32, 16.39], [0.0, 6.65, 16.39], [0.0, 6.65, 18.75], [1.66, 8.32, 18.75], [1.66, 8.32, 21.1], [0.0, 6.65, 21.1], [0.0, 6.65, 23.45], [1.66, 8.32, 23.45], [1.66, 8.32, 25.8], [0.04, 6.71, 25.78], [9.93, 6.62, 28.1], [1.6, 8.4, 28.76], [4.99, 1.66, 7.02], [3.33, 9.98, 7.02], [3.32, 9.98, 9.35], [4.99, 1.66, 9.36], [4.99, 1.66, 11.69], [3.33, 0.0, 11.69], [3.33, 0.0, 14.04], [4.99, 1.66, 14.04], [4.99, 1.66, 16.39], [3.33, 0.0, 16.39], [3.33, 0.0, 18.75], [4.99, 1.66, 18.75], [4.99, 1.66, 21.1], [3.33, 0.0, 21.1], [3.33, 0.0, 23.45], [4.99, 1.66, 23.45], [4.99, 1.65, 25.78], [3.32, 9.91, 25.97], [3.26, 0.07, 28.27], [5.09, 1.65, 28.05], [4.99, 4.99, 7.02], [3.33, 3.33, 7.02], [3.32, 3.33, 9.35], [4.99, 4.99, 9.36], [4.99, 4.99, 11.69], [3.33, 3.33, 11.69], [3.33, 3.33, 14.04], [4.99, 4.99, 14.04], [4.99, 4.99, 16.39], [3.33, 3.33, 16.39], [3.33, 3.33, 18.75], [4.99, 4.99, 18.75], [4.99, 4.99, 21.1], [3.33, 3.33, 21.1], [3.33, 3.33, 23.45], [4.99, 4.99, 23.45], [4.98, 4.99, 25.77], [3.33, 3.31, 25.78], [3.34, 3.34, 28.12], [5.01, 4.96, 28.02], [4.99, 8.32, 7.02], [3.33, 6.65, 7.02], [3.32, 6.65, 9.35], [4.99, 8.32, 9.36], [4.99, 8.32, 11.69], [3.33, 6.65, 11.69], [3.33, 6.65, 14.04], [4.99, 8.32, 14.04], [4.99, 8.32, 16.39], [3.33, 6.65, 16.39], [3.33, 6.65, 18.75], [4.99, 8.32, 18.75], [4.99, 8.32, 21.1], [3.33, 6.65, 21.1], [3.33, 6.65, 23.45], [4.99, 8.32, 23.45], [4.99, 8.32, 25.81], [3.33, 6.75, 25.88], [3.35, 6.59, 28.23], [5.07, 8.09, 28.69], [8.32, 1.66, 7.02], [6.65, 9.98, 7.02], [6.65, 9.98, 9.35], [8.31, 1.66, 9.36], [8.32, 1.66, 11.69], [6.65, 0.0, 11.69], [6.65, 0.0, 14.04], [8.32, 1.66, 14.04], [8.32, 1.66, 16.39], [6.65, 0.0, 16.39], [6.65, 0.0, 18.75], [8.32, 1.66, 18.75], [8.32, 1.66, 21.1], [6.65, 0.0, 21.1], [6.65, 0.0, 23.45], [8.32, 1.66, 23.45], [8.33, 1.68, 25.76], [6.62, 9.93, 25.82], [6.72, 0.05, 28.14], [8.36, 1.75, 28.0], [8.32, 4.99, 7.02], [6.65, 3.33, 7.02], [6.65, 3.33, 9.35], [8.31, 4.99, 9.36], [8.32, 4.99, 11.69], [6.65, 3.33, 11.69], [6.65, 3.33, 14.04], [8.32, 4.99, 14.04], [8.32, 4.99, 16.39], [6.65, 3.33, 16.39], [6.65, 3.33, 18.75], [8.32, 4.99, 18.75], [8.32, 4.99, 21.1], [6.65, 3.33, 21.1], [6.65, 3.33, 23.45], [8.32, 4.99, 23.45], [8.31, 4.98, 25.73], [6.64, 3.31, 25.7], [6.66, 3.32, 28.04], [8.25, 4.93, 27.95], [8.32, 8.32, 7.02], [6.65, 6.65, 7.02], [6.65, 6.65, 9.35], [8.31, 8.32, 9.36], [8.32, 8.32, 11.69], [6.65, 6.65, 11.69], [6.65, 6.65, 14.04], [8.32, 8.32, 14.04], [8.32, 8.32, 16.39], [6.65, 6.65, 16.39], [6.65, 6.65, 18.75], [8.32, 8.32, 18.75], [8.32, 8.32, 21.1], [6.65, 6.65, 21.1], [6.65, 6.65, 23.45], [8.32, 8.32, 23.45], [8.32, 8.32, 25.78], [6.61, 6.69, 25.76], [6.69, 6.55, 28.11], [8.3, 8.22, 28.06], [1.89, 0.78, 53.54], [8.06, 1.96, 53.54], [0.72, 8.31, 52.47], [0.52, 3.12, 52.47], [9.21, 5.75, 52.02], [3.08, 4.62, 52.02], [0.65, 2.03, 49.88], [6.8, 3.2, 49.88], [3.13, 5.65, 49.2], [8.18, 5.71, 49.19], [0.65, 4.34, 48.36], [4.5, 3.2, 48.36], [2.0, 0.71, 46.43], [8.13, 1.84, 46.43], [0.64, 8.2, 45.64], [0.64, 3.21, 45.63], [9.26, 5.7, 44.84], [3.13, 4.57, 44.84], [0.65, 2.07, 42.91], [6.76, 3.2, 42.91], [3.14, 5.7, 42.11], [8.13, 5.69, 42.11], [0.65, 4.34, 41.32], [4.5, 3.2, 41.32], [2.0, 0.71, 39.39], [8.13, 1.84, 39.39], [0.64, 8.2, 38.6], [0.64, 3.21, 38.59], [9.26, 5.7, 37.8], [3.13, 4.57, 37.79], [0.65, 2.07, 35.87], [6.76, 3.2, 35.87], [3.15, 5.77, 35.08], [8.09, 5.79, 35.06], [0.62, 4.39, 34.36], [4.47, 3.22, 34.36], [1.96, 0.48, 32.35], [8.18, 1.78, 32.26], [1.13, 8.22, 30.66], [0.77, 3.07, 31.91], [9.65, 5.58, 30.9], [3.25, 4.22, 30.97], [6.88, 5.77, 53.54], [3.07, 6.95, 53.54], [5.71, 3.32, 52.47], [5.51, 8.11, 52.47], [4.22, 0.76, 52.02], [8.07, 9.61, 52.02], [5.65, 7.02, 49.88], [1.81, 8.19, 49.88], [8.12, 0.66, 49.2], [3.19, 0.71, 49.19], [5.64, 9.33, 48.36], [9.49, 8.19, 48.36], [6.99, 5.7, 46.43], [3.14, 6.83, 46.43], [5.63, 3.21, 45.64], [5.63, 8.2, 45.63], [4.27, 0.71, 44.84], [8.12, 9.56, 44.84], [5.64, 7.07, 42.91], [1.77, 8.19, 42.91], [8.13, 0.71, 42.11], [3.14, 0.7, 42.11], [5.64, 9.33, 41.32], [9.49, 8.19, 41.32], [6.99, 5.7, 39.39], [3.14, 6.83, 39.39], [5.63, 3.21, 38.6], [5.63, 8.2, 38.59], [4.27, 0.71, 37.8], [8.12, 9.56, 37.79], [5.64, 7.07, 35.87], [1.77, 8.19, 35.87], [8.09, 0.64, 35.05], [3.18, 0.63, 35.09], [5.62, 9.25, 34.16], [9.54, 8.21, 34.2], [7.04, 5.83, 31.85], [3.28, 6.8, 32.06], [5.76, 3.23, 31.88], [5.43, 8.15, 30.62], [4.28, 0.82, 30.89], [8.22, 9.48, 30.67]], "largest_force_eV_per_A": 0.013}, "notes_on_the_results": {"warnings": ["r²SCAN all but closes CdO's gap, so its edges are less sure.", "In r²SCAN's narrower gaps the two crystals' bands overlap, so charge that passes between them may make the offsets too small."]}, "run_times": ["structure search with the learned potential PET-MAD and D3 (264 atoms): 305 s on 16 vCPUs (Intel Xeon).", "r²SCAN+rVV10 potentials and edges of a bulk crystal in our DFT code, 2 runs (2 to 12 atoms): 6 s each on 16 vCPUs (AMD EPYC).", "HSE06 band edges of a bulk crystal in our DFT code, 2 runs (2 to 12 atoms): 5 to 18 s each on 16 vCPUs (AMD EPYC).", "r²SCAN+rVV10 relaxation of a slab in our DFT code, 3 runs (84 to 264 atoms): 54 to 1,387 s each on 16 vCPUs (Intel Xeon).", "r²SCAN+rVV10 single point of a slab in our DFT code, 3 runs (84 to 264 atoms): 81 to 423 s each on 16 vCPUs (Intel Xeon)."]}